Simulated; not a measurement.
{"material": "Fd-3m CoCr₂O₄(100) on Cmcm SnSe(010)", "family": "junctions of semiconductors and insulators", "design": {"substrate": "SnSe Cmcm", "film": "CoCr2O4", "fit": 1}, "method": "One abrupt interface between two stoichiometric slabs in vacuum, at 0 K, with the film strained to the substrate. Indices are on the axes of each space group's standard setting. Each crystal was relaxed beforehand in r²SCAN+rVV10 in VASP. The learned potential PET-MAD ranked its faces and endings, and with D3 chose the arrangement, and but for magnetic metals and some other magnets set the film's thinning and inner displacements and each slab's far face, which DFT holds as they are. r²SCAN+rVV10 in our DFT code (PAW, 480 eV, dipole correction) relaxed up to 6 Å on each side of the interface, and the same atoms of each slab alone, for up to three pairs of endings. The values are those of the pair with the highest work of separation less the cost of its two cuts, which is the potential's less what the bare slabs gain in DFT. Band edges are those of the unstrained bulk crystals in HSE06, plus any spin–orbit shift from r²SCAN in VASP, lined up by the atoms' potentials in each slab's middle, and followed to the interface along any field there.", "check_against_measurements": {"summary": "The valence offsets were compared with published measurements on 103 pairs, whatever face was measured, and the conduction offsets on 40, many of them derived from measured gaps. They were 0.91 and 0.93 eV off (root mean square). Half of the valence offsets were within 0.38 eV, but 19 missed by over 1 eV, and the worst by 3.9 eV. Sorted afterwards, those with a face that is said to be made neutral by a partly filled plane, or with a warning of a field, did no better than predicting no change, and those with a gap of over 6 eV were about 1.2 eV off. The work and the dipole are unchecked. About a fifth of the library was added after this comparison: most of its magnets, ordered alloys and semimetals, every crystal of over 24 atoms, and those with Pr, Nd or a noble gas.", "properties": {"valence offset": {"bar": "missed, with a mean error in a change of 0.92 eV, against a bar of 0.35 and 1.76 for predicting no change", "least_change_taken_as_resolved": "0.95 eV"}, "conduction offset": {"bar": "missed, with a mean error in a change of 0.70 eV, against a bar of 0.35 and 1.42 for predicting no change", "least_change_taken_as_resolved": "0.95 eV"}}}, "known_limit": "Our DFT code often warns that a k-mesh, which is shifted off Γ, lacks the crystal's symmetry. For 107 bulk crystals with that warning, the HSE06 gaps were within 0.1 eV of VASP's. Its effect on the slabs is untested.", "warnings": ["HSE06 can miss a magnet's gap by over 1 eV. It makes those of iron(III)'s and chromium(III)'s oxides too wide, and those of manganese(II)'s compounds too narrow.", "Nothing tests how far the two crystals would react in time, or whether this interface could be grown. Other faces, endings or oxygen contents can give very different values."], "caution": "Some of these results are doubtful; see the notes after them.", "substrate": {"formula": "SnSe", "space_group": "Cmcm", "lattice_lengths_A": [4.255, 11.738, 4.228], "face": "(010)", "cells_in_the_ending": 1, "outer_planes_before_relaxing": "SnSe, SnSe at 2.8 Å", "on_the_relaxed_bare_face": "each element's outermost atom lies at a depth of 0.0 Å for Sn and 0.3 Å for Se", "hse06_gap_eV": 0.49, "r2scan_rvv10_gap_without_spin_orbit_coupling_eV": 0.32, "spin_orbit_coupling_included": true, "bare_ionisation_energy_eV": 4.45, "bare_electron_affinity_eV": 3.96}, "film": {"formula": "CoCr2O4", "space_group": "Fd-3m", "lattice_lengths_A": [8.302, 8.302, 8.302], "face": "(100)", "cells_in_the_ending": 1, "outer_planes_before_relaxing": "CrO₂, Co at 1.1 Å, Cr₂O₄ at 2.2 Å (the cut goes through a plane of Cr₂O₄, and leaves it partly filled, with CrO₂)", "on_the_relaxed_bare_face": "each element's outermost atom lies at a depth of 0.0 Å for O, 0.4 Å for Cr and 1.2 Å for Co", "note": "The lattice lengths are the unstrained crystal's, and the bare levels the strained film's.", "hse06_gap_eV": 3.85, "r2scan_rvv10_gap_without_spin_orbit_coupling_eV": 1.65, "spin_orbit_coupling_included": false, "bare_ionisation_energy_eV": 7.1, "bare_electron_affinity_eV": 3.24}, "fit": "1 cell of CoCr₂O₄(100) on 2 of SnSe(010), with [01-1] along [101], in 36.0 Å² and 95 atoms; the film is strained by +2.5% and +1.9% in the plane and −2.7% along its normal", "values": {"valence_offset_eV": -2.14, "conduction_offset_eV": 1.22, "work_of_separation_J_per_m2": 0.95, "shortest_distance_across_A": 2.18, "interface_dipole_eV": 0.5, "alignment": "straddling (type I), with the lower conduction edge in SnSe and the higher valence edge in SnSe"}, "standard_errors": {}, "definitions": {"valence_offset_eV": "The film's valence edge less the substrate's.", "conduction_offset_eV": "The film's conduction edge less the substrate's.", "work_of_separation_J_per_m2": "The energy to part the interface into two relaxed slabs, with the film still strained.", "shortest_distance_across_A": "The shortest distance between an atom of the substrate and one of the film.", "interface_dipole_eV": "How far joining raises the film's levels against the substrate's, from where a common vacuum level puts them."}, "search": ["the learned potential PET-MAD, with D3's dispersion, relaxed 32 placings of 2 pairs of endings, and has a work of separation of 1.01 J/m² for this one", "SnSe ends, before relaxing and in one cell of its face, in SnSe, SnSe at 2.8 Å", "CoCr₂O₄ ends, before relaxing and in one cell of its face, in CrO₂, Co at 1.1 Å, Cr₂O₄ at 2.2 Å (the cut goes through a plane of Cr₂O₄, and leaves it partly filled, with CrO₂)", "the potential has no spin, and was given Zn in place of Co and Ga in place of Cr"], "other_endings": ["in the same DFT with CoCr₂O₄ ending in another arrangement of the same planes, which ranks 0.29 J/m² behind: valence offset −2.56 eV, conduction offset +0.80 eV, dipole +0.66 eV and work of separation 0.67 J/m², with a bare ionisation energy of 7.67 eV for CoCr₂O₄ and O–Sn nearest across (its joined cell's furthest atom, of Sn, moved 0.95 Å; less sure, for next to no gap in the joined cell and states deep in a bare slab's gap)"], "bonding": "shortest distance across 2.18 Å (O–Sn, the film's atom first); contacts within 1.17 times their covalent radii and 0.7 Å of both atoms' shortest: O–Sn 5.6 per nm² at 2.18 Å, Cr–Se 2.8 per nm² at 2.39 Å, Co–Se 2.8 per nm² at 2.45 Å", "magnetism": ["bulk CoCr₂O₄ is ferrimagnetic, with 2.6 µB on Co (opposed) and 2.8 µB on Cr and 3.0 µB for each formula unit, which came lowest from 7 collinear starts in VASP's r²SCAN before it was relaxed, by 5 meV for each magnetic atom; longer and non-collinear orders weren't tried, and the real crystal's may differ", "in our DFT code's spheres, which differ from VASP's, its magnetic atoms nearest the interface have 2.3 µB on Co and 2.2 µB on Cr, against 2.2 µB on Co and 2.0 µB on Cr at the bare face; inside the slab they have 2.4 µB on Cr and 2.4 µB on Co", "with spins started as in the bulk, the joined cell has 27.0 µB, and its parts 27.0"], "moments_of_the_structures_atoms_bohr_magnetons": [0.0, 0.0, -0.0, 0.0, 0.0, 0.0, 0.0, 0.0, 0.0, 0.0, -0.0, 0.0, 0.0, 0.0, -0.06, 0.0, 0.0, 0.0, -0.0, 0.0, 0.0, 0.0, -0.0, 0.0, 0.0, -0.0, -0.0, -0.0, -0.0, -0.0, -0.01, 0.0, -0.18, 2.09, -0.12, -2.29, -0.04, -0.04, 2.35, 2.33, -0.04, -0.04, -2.38, -0.04, -0.04, 2.4, 2.39, -0.03, -0.03, -2.4, -0.04, -0.04, 2.41, 2.41, -0.04, -0.03, -2.4, -0.03, -0.03, 2.4, 2.4, -0.03, -0.03, -2.4, -0.03, -0.03, 2.4, 2.4, -0.03, -0.03, -2.4, -0.03, -0.03, 2.4, 2.41, -0.04, -0.04, -2.41, -0.04, -0.04, 2.4, 2.41, -0.06, -0.04, -2.34, -0.03, -0.04, 2.38, 2.37, -0.04, -0.05, -2.33, 0.0, 2.15, -0.07], "structure": {"cell_A": [[4.228, 4.255, 0.0], [-4.228, 4.255, 0.0], [0.0, 0.0, 56.0]], "symbols": "Sn Se Se Sn Sn Se Se Sn Sn Se Se Sn Sn Se Se Sn Sn Se Se Sn Sn Se Se Sn Sn Se Se Sn Sn Se Se Sn O Cr O Co O O Cr Cr O O Co O O Cr Cr O O Co O O Cr Cr O O Co O O Cr Cr O O Co O O Cr Cr O O Co O O Cr Cr O O Co O O Cr Cr O O Co O O Cr Cr O O Co O Cr O", "substrate_atoms": 32, "positions_from_the_learned_potential_A": [[-3.31, 4.09, 7.3], [-1.04, 6.31, 7.55], [-3.16, 4.18, 10.0], [-1.21, 6.19, 10.25], [1.06, 2.13, 13.24], [-1.06, 4.26, 13.48], [1.06, 2.13, 15.94], [-1.06, 4.26, 16.19], [-3.17, 4.26, 19.11], [-1.06, 6.38, 19.35], [-3.17, 4.26, 21.81], [-1.06, 6.38, 22.06], [1.55, 1.87, 24.81], [3.05, 3.87, 25.6], [-1.34, 5.68, 29.32], [0.52, 4.12, 28.17], [0.92, 4.09, 7.3], [-1.04, 2.06, 7.55], [1.07, 4.18, 10.0], [-1.21, 1.94, 10.25], [1.06, 6.38, 13.24], [3.17, 4.26, 13.48], [1.06, 6.38, 15.94], [3.17, 4.26, 16.19], [1.06, 4.26, 19.11], [-1.06, 2.13, 19.35], [1.06, 4.26, 21.81], [-1.06, 2.13, 22.06], [1.52, 6.09, 25.1], [-0.72, 4.45, 25.3], [1.87, 6.57, 27.77], [-3.54, 4.83, 27.79], [0.82, 2.26, 48.7], [0.52, 3.9, 48.24], [0.3, 5.63, 48.35], [-2.86, 5.47, 47.26], [-1.64, 1.7, 46.41], [0.79, 4.01, 46.32], [0.65, 6.15, 46.56], [2.72, 4.09, 46.14], [-1.39, 6.35, 46.26], [-3.72, 3.95, 46.38], [-0.47, 2.83, 45.32], [2.93, 3.89, 44.27], [0.56, 6.25, 44.46], [-3.53, 3.96, 44.32], [-1.41, 6.11, 44.32], [-1.55, 4.1, 44.27], [0.79, 1.71, 44.26], [1.69, 5.1, 43.31], [-1.55, 6.01, 42.36], [-3.42, 4.08, 42.36], [0.68, 1.85, 42.3], [-1.43, 3.98, 42.3], [-1.31, 1.96, 42.24], [0.56, 3.88, 42.24], [-0.37, 7.17, 41.29], [-1.33, 3.86, 40.34], [0.59, 1.98, 40.34], [0.68, 3.98, 40.28], [-1.43, 1.86, 40.28], [2.7, 4.11, 40.22], [0.78, 5.98, 40.22], [-2.49, 5.05, 39.27], [-1.55, 1.75, 38.32], [0.8, 4.08, 38.32], [0.68, 6.11, 38.26], [2.8, 3.98, 38.26], [-1.31, 6.21, 38.2], [-3.67, 3.88, 38.2], [-0.37, 2.92, 37.25], [2.89, 3.86, 36.3], [0.59, 6.24, 36.3], [-3.55, 3.98, 36.24], [-1.43, 6.11, 36.24], [-1.53, 4.11, 36.18], [0.78, 1.73, 36.18], [1.7, 5.0, 35.25], [-1.54, 5.98, 34.26], [-3.41, 4.1, 34.28], [0.69, 1.87, 34.22], [-1.43, 3.98, 34.23], [-1.32, 1.96, 34.24], [0.55, 3.86, 34.07], [-0.27, 7.08, 33.27], [-1.41, 3.79, 32.19], [0.47, 1.94, 32.23], [0.57, 4.03, 32.06], [-1.5, 1.77, 32.36], [2.8, 4.03, 32.16], [0.86, 5.93, 32.13], [-2.74, 4.88, 31.18], [1.09, 3.89, 30.21], [2.89, 3.56, 30.35], [0.06, 0.29, 29.76]], "relaxed_positions_A": [[-3.31, 4.09, 7.3], [-1.04, 6.31, 7.55], [-3.16, 4.18, 10.0], [-1.21, 6.19, 10.25], [1.06, 2.13, 13.24], [-1.06, 4.26, 13.48], [1.06, 2.13, 15.94], [-1.06, 4.26, 16.19], [-3.17, 4.26, 19.11], [-1.06, 6.38, 19.35], [-3.17, 4.26, 21.81], [-1.06, 6.38, 22.06], [1.52, 1.8, 24.79], [2.99, 3.83, 25.63], [-1.36, 5.63, 29.24], [0.59, 4.06, 28.15], [0.92, 4.09, 7.3], [-1.04, 2.06, 7.55], [1.07, 4.18, 10.0], [-1.21, 1.94, 10.25], [1.06, 6.38, 13.24], [3.17, 4.26, 13.48], [1.06, 6.38, 15.94], [3.17, 4.26, 16.19], [1.06, 4.26, 19.11], [-1.06, 2.13, 19.35], [1.06, 4.26, 21.81], [-1.06, 2.13, 22.06], [1.48, 6.05, 25.11], [-0.72, 4.41, 25.36], [1.86, 6.52, 27.81], [-3.57, 4.74, 27.84], [0.81, 2.28, 48.67], [0.5, 3.92, 48.21], [0.28, 5.65, 48.32], [-2.88, 5.5, 47.22], [-1.65, 1.72, 46.38], [0.77, 4.03, 46.29], [0.64, 6.18, 46.53], [2.71, 4.12, 46.11], [-1.4, 6.37, 46.23], [-3.73, 3.97, 46.35], [-0.49, 2.86, 45.28], [2.91, 3.91, 44.24], [0.54, 6.28, 44.43], [-3.54, 3.98, 44.29], [-1.43, 6.14, 44.28], [-1.57, 4.12, 44.23], [0.77, 1.74, 44.23], [1.67, 5.12, 43.28], [-1.57, 6.03, 42.32], [-3.44, 4.11, 42.32], [0.67, 1.88, 42.27], [-1.45, 4.0, 42.27], [-1.33, 1.98, 42.21], [0.55, 3.91, 42.21], [-0.39, 7.2, 41.26], [-1.35, 3.88, 40.3], [0.57, 2.0, 40.3], [0.67, 4.01, 40.25], [-1.45, 1.88, 40.25], [2.69, 4.13, 40.19], [0.76, 6.01, 40.19], [-2.5, 5.07, 39.24], [-1.57, 1.78, 38.28], [0.79, 4.11, 38.28], [0.67, 6.13, 38.23], [2.78, 4.0, 38.23], [-1.33, 6.23, 38.17], [-3.68, 3.91, 38.17], [-0.39, 2.94, 37.22], [2.88, 3.88, 36.26], [0.57, 6.26, 36.27], [-3.56, 4.01, 36.21], [-1.45, 6.13, 36.21], [-1.54, 4.13, 36.15], [0.76, 1.75, 36.15], [1.7, 5.05, 35.18], [-1.57, 6.0, 34.24], [-3.44, 4.13, 34.24], [0.67, 1.89, 34.17], [-1.45, 4.01, 34.18], [-1.33, 2.01, 34.14], [0.53, 3.88, 34.11], [-0.33, 7.13, 33.21], [-1.37, 3.86, 32.18], [0.53, 1.99, 32.22], [0.66, 4.05, 32.11], [-1.5, 1.86, 32.25], [2.69, 4.14, 32.28], [0.83, 5.99, 32.2], [-2.71, 4.91, 31.15], [1.21, 3.92, 30.24], [2.94, 3.4, 30.51], [0.08, 0.18, 29.92]], "largest_force_eV_per_A": 0.076}, "notes_on_the_results": {"warnings": ["CoCr₂O₄'s bare levels, and so the dipole, are those of its partly filled plane, and may be far from a real surface's. So may the line-up, where the crystals hardly bond.", "The joined cell has rearranged, moving an atom of Se in SnSe by 2.5 Å, and another search could end elsewhere.", "The crystals have begun to react or mix, and the values include that. These atoms have lost at least half of their shortest bonds to their own crystal, and are bonded to the other: 1 Se of SnSe (from Sn to Cr)."]}, "run_times": ["structure search with the learned potential PET-MAD and D3 (95 atoms): 250 s on 16 vCPUs (Intel Xeon).", "r²SCAN+rVV10 potentials and edges of a bulk crystal in our DFT code, 2 runs (4 to 14 atoms): 6 to 11 s each on 16 vCPUs (AMD EPYC).", "HSE06 band edges of a bulk crystal in our DFT code, 2 runs (4 to 14 atoms): 9 to 33 s each on 16 vCPUs (AMD EPYC).", "r²SCAN+rVV10 relaxation of a slab in our DFT code, 6 runs (32 to 95 atoms): 74 to 3,720 s each on 16 vCPUs (Intel Xeon).", "r²SCAN+rVV10 single point of a slab in our DFT code, 5 runs (32 to 95 atoms): 28 to 389 s each on 16 vCPUs (AMD EPYC)."]}